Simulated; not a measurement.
{"film": "amorphous In–Zn oxide (In:Zn = 1:1)", "defect": "one added O", "series": "Added O atoms in amorphous In–Zn oxide (In:Zn = 1:1), from site to site", "method": "Plane-wave PAW DFT in our DFT code, at the one k-point (¼, ¼, ¼) and at the film's own fixed lattice. r²SCAN found the structures, with the middle of a smooth cutoff at 330 eV in the searches and then at 540 eV. HSE06, DD-PBE0 and HISS are single points at those structures, at 510 eV. DD-PBE0 has 1/ε∞ = 0.248 of exact exchange, by the film's calculated ε∞, and HISS is a double range-separated hybrid. An even number of electrons was relaxed without spin, and then tested for a lower magnetic state in r²SCAN, but in the hybrids only at a peroxide's saddles with a narrow gap. \"HSE06, relaxed\" is no single point, but has each structure converged again in HSE06. At each charge DFT relaxed starting structures about the site. Where a first round of those gave a form of the wanted sort, with an even number of electrons, a learned potential proposed more. The lowest form of that sort was taken, which needn't be the lowest in the cell. Where hops were searched, it then settled, step by step, into any lower minimum that it reaches with its charge kept, either over less than 0.2 eV or, if that minimum is no hop away, by a way no higher than its lowest hop. The film wasn't annealed about it. At −2 the added O is an oxide ion like the rest, and is taken to be the one that is left over when all O are matched to the perfect film's sites by the least movement. At 0 two O are bonded, as a peroxide. The first starts lay within about 3.5 Å of the chosen O, and were followed wherever they relaxed to. The charge −1, which has one hole within 4.2 Å of the added O, was searched from their forms. A single hole counts as trapped if two atoms have at least 0.45 of its spin in r²SCAN, by Hirshfeld's moments. r²SCAN tends to spread a hole, and to distort the film too little about it. It may find none where a hybrid would, and the hybrids' single points may bind one too weakly. That, or a missed form, would make the correlation energy U too low. So a hole was also relaxed in HSE06 directly, with the metals pushed back from one O near the defect, and the spin set there. It began from r²SCAN's lowest minimum, or from the form with no hole, and r²SCAN's starts may include its result. In \"HSE06, relaxed\", levels and comparisons between sites take the lower of the two forms, unless that hole went over 4.2 Å away. Where it's over 0.1 eV the lower, those comparisons leave out the other methods' values that involve this charge, as a film's means always do. They leave out those values in every method where HSE06's hole didn't stay at the defect, and r²SCAN's lies over 0.2 eV above one that spread or went elsewhere. A hop moves the defect by over 1.5 Å, or changes which anions are bonded to each other. It keeps its charge all the way, and in r²SCAN has a barrier back of at least 0.15 eV. Ways on which the charge leaves for a band weren't aimed at, and don't count. An oxide ion often moves by pushing on the next, so any O within 3 Å of it may make that move. But where the spare's own place moves no more than 1.5 Å, it's called a rearrangement, and isn't ranked among the ion's hops. A peroxide's paths were searched without spin, so a lower one on which its two holes part would be missed. A hop's barrier is r²SCAN's highest saddle over the start, with no zero-point energy or correction for images. Where it has several, those within 0.1 eV of that one were tested too, and some lower ones, as where its prefactor is large. So was every saddle at which a peroxide's bond is over 1.6 Å long, or shared with a third O, as the hybrids raise those. Its rate adds the waiting time over any of them that lengthens the wait by a quarter or more in some method. An untested one may still be the slowest. A rate is along that one way, and counts no time in any minimum but the start. A hop's end may fall further. A single hop may be undone, so these aren't the activation energies of diffusion. Climbing-image nudged elastic bands (NEBs) ran towards the likeliest neighbouring minima. A saddle was sought at each hump, and any that converged was relaxed down both sides, until saddles, or NEBs with no hump, joined the two ends, or a few rounds had run. The lowest hops found are given, with each sort of end in turn. Rates are from harmonic transition-state theory with quantum modes and no thermal expansion, times Skodje and Truhlar's tunnelling factor for a parabolic barrier. A prefactor is one saddle's rate divided by exp(−barrier/kT), so it includes the zero-point energy, which the barrier leaves out. Every method's rate has r²SCAN's prefactor, in which any other mode within 15 cm⁻¹ of zero counts as 15. The modes are the whole cell's, at the lower cutoff. Structures and charges are r²SCAN's. A way that was still unjoined after a few rounds of NEBs was dropped, unless those put it under every joined hop, in which case more were run. In, Ga and Zn count as bonded to O, F or N within 2.65, 2.35 and 2.5 Å, and to Cl within 0.35 more. Two anions are bonded within 2.1 Å, or 2.3 with Cl. A metal's count of O leaves out an added O₂. Its bond to O is broken or made if it passes that length by 0.15 Å on both sides.", "film's_making": "The film is modelled by 7 cubic, periodic and stoichiometric cells of 162 atoms, with no surface and no hydrogen of their own. A learned potential cooled each from a melt, at 10 K/ps from 1,900 to 700 K, at no pressure. 5 more of this film's cells were dropped for beginning to crystallise. r²SCAN relaxed the cells to zero pressure, though a cube keeps a shear stress of about 1 GPa, and aged them: it put a vacancy (neutral, and +2) or a proton at each O, or a hydride beside each metal atom, relaxed, undid that and relaxed again, and kept any form that was over 0.04 eV lower with no O–O or metal–metal bond. A wider search can still find lower ones. A sputtered or ALD film isn't made so, and its structure may differ.", "known_errors": "At 14 sites of seven such defects in two compositions, r²SCAN's search was repeated with about twice the starts and paths. Two, of F and Cl in an O's place, found lower starts and hadn't ended. Of the others' 14 lowest barriers, eight stayed within 0.05 eV, and six fell, by 3 to 23%, so a lower hop is often missed. Converged again in cells four times as large, in r²SCAN at the lower cutoff, 13 barriers moved by 0.06 eV (root mean square; 4% of their mean), and one of them by about 20%. Another, which moves 26 atoms, didn't converge there. At the same structures, 94 r²SCAN barriers, none of them O₂'s, differed in VASP by 0.05 eV (root mean square; 4% of their mean), and the oxide ion's by 9%. Against the RPA at the same structures, 131 barriers of F, Cl, N₂ and the oxide ion differed by 8% in r²SCAN, 4% in HSE06, 5% in DD-PBE0 and 14% in HISS (root mean squares, over their mean of 1.3 eV). But 31 of a peroxide were on average 5% under the RPA's in r²SCAN, and 28% over it in HSE06, 33% in DD-PBE0 and 55% in HISS. These defects' prefactors weren't tested, and nor was the harmonic approximation.", "lab_check": "We know of no measured barrier or rate that is surely this defect's, so these values are unchecked.", "cell": {"atoms": "In36 Zn36 O90", "side_Å": 12.79, "film's_density_g/cm³": 6.32}, "site": "cell 5, site 105, an O that was chosen at random, apart from its cell's others", "charges": [{"charge": "−2", "start": {"it_is": "an oxide ion", "its_anions": [{"atom": "O", "its_metals_(and_how_many_O_each_has)": "Zn at 1.95 Å (4 O), In at 2.11 Å (5 O), In at 2.19 Å (6 O)", "Bader_charge_e": -1.3}]}, "other_charges'_lowest_forms,_with_electrons_at_the_conduction_edge": {"0": {"away_Å": 6.8, "over_this_start,_with_that_move_but_no_barrier_eV": {"r²SCAN": 0.88, "HSE06": 1.34, "DD-PBE0": 1.93, "HISS": 2.28, "HSE06, relaxed": 1.46}}, "−1": {"away_Å": 0.3, "over_this_start,_with_that_move_but_no_barrier_eV": {"r²SCAN": 0.56, "HSE06": 1.02, "DD-PBE0": 1.31, "HISS": 1.5, "HSE06, relaxed": 1.06}}}, "search": "43 relaxations at neighbouring places, 16 NEBs and 20 saddles, some of which may be the same", "hops": [{"hop": "the spare oxide ion moves on", "the_spare's_place_moves,_whichever_O_takes_it,_by_Å": 3.79, "saddles_on_the_way": 3, "film's_change": {"furthest_move": "O by 1.60 Å", "move_over_0.5_Å": "4 O and 1 Zn", "bonds_broken": "1 In–O and 3 Zn–O", "bonds_made": "3 In–O and 2 Zn–O"}, "saddle": {"its_unstable_mode_moves_most": "O", "moving_O's_metals": "In at 2.09 Å (6 O), In at 2.15 Å (6 O), In at 2.47 Å (6 O)", "atoms_within_3.5_Å_of_the_moving_O_xyz": "O 0.00 0.00 0.00; In 1.81 -0.11 -1.04; In -1.19 1.80 -0.09; In 0.72 -1.82 1.51; Zn -1.78 -1.02 -1.69; O -2.75 0.08 -0.49; O 2.43 -1.14 0.77; O -1.83 1.18 1.90; O -1.32 -2.19 1.54; In 0.17 1.38 2.68; Zn -2.66 -0.67 1.35; O 1.14 -2.08 -1.96; O 0.61 2.82 1.18; O 1.10 0.62 -2.90; O -0.51 2.53 -1.92; O 2.67 1.96 -0.92; O 0.21 -0.57 3.41", "imaginary_wavenumber_cm⁻¹": 120}, "end": {"it_is": "an oxide ion", "its_anions": [{"atom": "O", "its_metals_(and_how_many_O_each_has)": "Zn at 1.92 Å (4 O), In at 1.98 Å (6 O), In at 2.21 Å (6 O)", "Bader_charge_e": -1.28}]}, "end_over_the_start_eV": {"r²SCAN": 0.02, "HSE06": 0.14, "DD-PBE0": 0.13, "HISS": 0.2, "HSE06, relaxed": 0.16}, "barrier_eV": {"r²SCAN": 0.3, "HSE06": 0.39, "DD-PBE0": 0.39, "HISS": 0.44, "HSE06, relaxed": 0.42}, "barrier's_range_across_methods": {"eV": 0.13, "percent_of_their_mean": 34}, "zero-point_change_eV": -0.02, "rates": {"100 °C": {"prefactor_THz": 3.1, "log10_of_the_rate_per_second": {"r²SCAN": 8.4, "HSE06": 7.2, "DD-PBE0": 7.3, "HISS": 6.6, "HSE06, relaxed": 6.9}, "range_in_decades": 1.8}, "250 °C": {"prefactor_THz": 2.8, "log10_of_the_rate_per_second": {"r²SCAN": 9.5, "HSE06": 8.7, "DD-PBE0": 8.7, "HISS": 8.3, "HSE06, relaxed": 8.4}, "range_in_decades": 1.3}, "400 °C": {"prefactor_THz": 2.7, "log10_of_the_rate_per_second": {"r²SCAN": 10.2, "HSE06": 9.5, "DD-PBE0": 9.5, "HISS": 9.2, "HSE06, relaxed": 9.3}, "range_in_decades": 1.0}}}, {"hop": "the spare oxide ion moves on", "the_spare's_place_moves,_whichever_O_takes_it,_by_Å": 1.65, "saddles_on_the_way": 1, "film's_change": {"furthest_move": "O by 1.65 Å", "move_over_0.5_Å": "8 O, 3 Zn and 4 In", "bonds_broken": "8 In–O and 5 Zn–O", "bonds_made": "6 In–O and 2 Zn–O"}, "saddle": {"its_unstable_mode_moves_most": "O", "moving_O's_metals": "Zn at 1.89 Å (4 O), Zn at 1.94 Å (4 O), In at 2.06 Å (5 O)", "atoms_within_3.5_Å_of_the_moving_O_xyz": "O 0.00 0.00 0.00; Zn -1.54 -1.06 -0.27; Zn -0.63 1.24 -1.36; In 2.00 -0.16 0.45; O -0.05 2.74 -0.10; O 1.69 -2.16 -0.31; O -1.96 -0.07 -1.99; O 2.43 1.25 -1.02; Zn 1.05 -1.97 -2.16; O -2.96 -0.54 0.97; O 1.92 -0.11 2.57; O -1.27 -2.99 0.18; O -1.12 1.09 3.02; In -0.85 2.80 1.84; Zn 1.94 2.86 -0.12", "imaginary_wavenumber_cm⁻¹": 31}, "end": {"it_is": "an oxide ion", "its_anions": [{"atom": "O", "its_metals_(and_how_many_O_each_has)": "Zn at 1.91 Å (4 O), Zn at 1.98 Å (4 O), Zn at 2.09 Å (5 O), In at 2.16 Å (5 O)", "Bader_charge_e": -1.28}]}, "end_over_the_start_eV": {"r²SCAN": 0.31, "HSE06": 0.51, "DD-PBE0": 0.51, "HISS": 0.7, "HSE06, relaxed": 0.53}, "barrier_eV": {"r²SCAN": 0.76, "HSE06": 1.05, "DD-PBE0": 1.04, "HISS": 1.25}, "barrier's_range_across_methods": {"eV": 0.48, "percent_of_their_mean": 47}, "zero-point_change_eV": -0.07, "rates": {"100 °C": {"prefactor_THz": 140.0, "log10_of_the_rate_per_second": {"HSE06": 0.0, "DD-PBE0": 0.1, "HISS": -2.7}, "range_in_decades": 2.8}, "250 °C": {"prefactor_THz": 110.0, "log10_of_the_rate_per_second": {"HSE06": 3.9, "DD-PBE0": 4.0, "HISS": 2.0}, "range_in_decades": 2.0}, "400 °C": {"prefactor_THz": 100.0, "log10_of_the_rate_per_second": {"HSE06": 6.2, "DD-PBE0": 6.2, "HISS": 4.7}, "range_in_decades": 1.5}}, "notes": ["At the saddle, in r²SCAN, the highest filled level lies over the conduction edge or within 0.3 eV of it, so in a larger cell the band may take its electrons.", "At the saddle, a run in relaxed HSE06 failed.", "Much of the cell rearranges on the way, so its barrier and prefactor may depend strongly on the cell's size."]}], "barriers_of_the_other_hops_that_were_found,_in_r²SCAN_at_the_lower_cutoff_eV": [0.92], "notes": ["While its hops were searched, it settled 0.08 eV under the first search's lowest form, in r²SCAN, and they start from there.", "r²SCAN's search also met a minimum 0.66 eV under the start, with the defect 5.0 Å away and 9 of the atoms moved by over 0.5 Å."]}, {"charge": "0", "start": {"it_is": "a peroxide ion", "bonds": ["O–O at 1.489 Å"], "its_anions": [{"atom": "O", "its_metals_(and_how_many_O_each_has)": "Zn at 1.99 Å (4 O), Zn at 2.16 Å (4 O), In at 2.21 Å (6 O)", "Bader_charge_e": -0.73}, {"atom": "O", "its_metals_(and_how_many_O_each_has)": "Zn at 2.12 Å (4 O), Zn at 2.19 Å (4 O), In at 2.30 Å (6 O)", "Bader_charge_e": -0.71}]}, "other_charges'_lowest_forms,_with_electrons_at_the_conduction_edge": {"−1": {"away_Å": 6.6, "over_this_start,_with_that_move_but_no_barrier_eV": {"r²SCAN": -0.32, "HSE06": -0.32, "DD-PBE0": -0.62, "HISS": -0.78, "HSE06, relaxed": -0.4}}, "−2": {"away_Å": 6.8, "over_this_start,_with_that_move_but_no_barrier_eV": {"r²SCAN": -0.88, "HSE06": -1.34, "DD-PBE0": -1.93, "HISS": -2.28, "HSE06, relaxed": -1.46}}}, "search": "36 relaxations at neighbouring places, 21 NEBs and 27 saddles, some of which may be the same", "hops": [{"hop": "the O–O bond passes to another pair of O", "saddles_on_the_way": 1, "film's_change": {"furthest_move": "O by 1.17 Å", "move_over_0.5_Å": "2 O and 2 Zn", "bonds_broken": "1 Zn–O", "bonds_made": "3 Zn–O"}, "saddle": {"its_unstable_mode_moves_most": "O", "bonds": ["O–O at 2.097 Å", "O–O at 1.886 Å"], "its_anions": [{"atom": "O", "its_metals_(and_how_many_O_each_has)": "Zn at 1.90 Å (4 O), Zn at 1.93 Å (4 O), In at 2.09 Å (6 O)", "Bader_charge_e": -1.09}, {"atom": "O", "its_metals_(and_how_many_O_each_has)": "Zn at 1.97 Å (4 O), Zn at 1.99 Å (4 O), In at 2.25 Å (6 O)", "Bader_charge_e": -0.9}, {"atom": "O", "its_metals_(and_how_many_O_each_has)": "Zn at 2.01 Å (4 O), Zn at 2.13 Å (4 O), In at 2.14 Å (6 O)", "Bader_charge_e": -0.74}], "moving_O's_metals": "Zn at 2.01 Å (4 O), Zn at 2.13 Å (4 O), In at 2.14 Å (6 O)", "atoms_within_3.5_Å_of_the_moving_O_xyz": "O 0.00 0.00 0.00; O 1.82 -0.08 -0.47; Zn 0.52 -0.68 -1.82; O -1.96 -0.65 -0.34; Zn -0.62 1.89 -0.75; In 1.17 -1.04 1.45; O -0.09 1.03 -2.46; Zn 2.36 1.76 0.07; Zn -2.81 0.60 0.81; O -0.44 -2.78 1.34; O -0.37 -2.28 -2.16; O 0.88 3.08 -0.27; O 2.43 0.96 1.92; In -1.73 -2.72 -0.41; O -2.41 2.29 -0.14; O 0.50 -0.49 3.30; Zn -2.70 -0.61 -2.13", "imaginary_wavenumber_cm⁻¹": 277}, "end": {"it_is": "a peroxide ion", "bonds": ["O–O at 1.565 Å"], "its_anions": [{"atom": "O", "its_metals_(and_how_many_O_each_has)": "Zn at 1.98 Å (5 O), Zn at 2.12 Å (5 O), In at 2.18 Å (6 O)", "Bader_charge_e": -0.74}, {"atom": "O", "its_metals_(and_how_many_O_each_has)": "Zn at 2.10 Å (4 O), In at 2.21 Å (6 O), Zn at 2.40 Å (5 O), Zn at 2.48 Å (5 O)", "Bader_charge_e": -0.72}]}, "end_over_the_start_eV": {"r²SCAN": 0.54, "HSE06": 0.57, "DD-PBE0": 0.57, "HISS": 0.62, "HSE06, relaxed": 0.57}, "barrier_eV": {"r²SCAN": 1.07, "HSE06": 1.52, "DD-PBE0": 1.53, "HISS": 1.89, "HSE06, relaxed": 1.53}, "barrier's_range_across_methods": {"eV": 0.82, "percent_of_their_mean": 54}, "zero-point_change_eV": -0.04, "rates": {"100 °C": {"prefactor_THz": 16.0, "log10_of_the_rate_per_second": {"r²SCAN": -1.3, "HSE06": -7.4, "DD-PBE0": -7.5, "HISS": -12.3, "HSE06, relaxed": -7.5}, "range_in_decades": 11.0}, "250 °C": {"prefactor_THz": 13.0, "log10_of_the_rate_per_second": {"r²SCAN": 2.8, "HSE06": -1.6, "DD-PBE0": -1.7, "HISS": -5.1, "HSE06, relaxed": -1.6}, "range_in_decades": 7.9}, "400 °C": {"prefactor_THz": 12.0, "log10_of_the_rate_per_second": {"r²SCAN": 5.1, "HSE06": 1.7, "DD-PBE0": 1.6, "HISS": -1.0, "HSE06, relaxed": 1.6}, "range_in_decades": 6.1}}}], "barriers_of_the_other_hops_that_were_found,_in_r²SCAN_at_the_lower_cutoff_eV": [1.35, 2.3], "notes": ["In r²SCAN, HSE06, DD-PBE0, HISS and relaxed HSE06, another charge's lowest form lies under the top of every hop that was found, so it may sooner change its charge in a film that has free electrons. Doing so in place may take more."]}], "note_on_the_runs": "A run of rough relaxations has up to four, with the time of all and the steps of the longest.", "run_times": ["rough r²SCAN relaxations of a search, in our DFT code, 21 runs (163 atoms): 208 to 2,361 s each on 4 vCPUs (AMD EPYC, Intel Xeon).", "rough r²SCAN bands, with their saddles and descents, in our DFT code, 37 runs (163 atoms): 190 to 3,901 s each on 4 vCPUs (AMD EPYC, Intel Xeon).", "r²SCAN saddle search and single point, in our DFT code, 3 runs (163 atoms): 227 to 918 s each on 8 vCPUs (AMD EPYC, Intel Xeon).", "single points in HSE06, DD-PBE0, HISS, with the search for lower states, in our DFT code, 6 runs (163 atoms): 39 to 53 s each on one H100.", "HSE06 saddle search and single point, in our DFT code, 2 runs (163 atoms): 30 to 32 s each on one H100.", "r²SCAN relaxation and single point, in our DFT code, 3 runs (163 atoms): 267 to 498 s each on 8 vCPUs (Intel Xeon).", "HSE06 relaxation and single point, in our DFT code, 3 runs (163 atoms): 21 to 24 s each on one H100.", "the whole cell's rough r²SCAN force constants, by finite differences, in our DFT code, 6 runs (163 atoms): 169 to 211 s each on one H100.", "single points in r²SCAN, HSE06, DD-PBE0, HISS, with the search for lower states, in our DFT code, 2 runs (163 atoms): 38 to 51 s each on one H100."]}